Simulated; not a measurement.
{"formula": "TiNbP", "space_group": "Pnma", "property": "orbital make-up of the electronic states", "method": {"name": "r²SCAN, with Löwdin's projections of the states", "program": "our DFT code", "known_error": "In our tests on 61 crystals, our DFT code and VASP agreed within 0.05 eV on a centre and 1 point on a share nine times in ten, but another choice of orbitals often changes a share by 10 to 60% of itself, and typically moves a centre by 0.1 eV, or by 0.3 for an early metal's d and 0.7 for a metal's p."}, "notes": ["Our DFT code projects the states on free atoms' orbitals, made orthogonal by Löwdin's method, and our own script averages over energy, so counts and shares are approximate.", "A shell's centre is the mean energy of the middle 80% of its filled states, over all its element's atoms, and its marks are the means around their 10% and 90% points. Its count includes its share of the bonds, so a formally empty shell has one too.", "Energies are from the Fermi level, and states are counted down to −17 eV. A shell may have gaps between its marks, so its centre is a mean and needn't be a level. Weight in a distant band can pull a mark far out, and the centre too.", "Densities of states are of both spins, and are converged to about 5%, except beside narrow peaks and in dips. Those at the Fermi level are averaged over about 0.1 eV, so beside a steep edge they take in its tail.", "The rest of the states lies in shells that aren't named, such as most elements' outer s, or in no orbital, as between the atoms. Most metals' empty p shells aren't projected on, so their neighbours' counts and shares take in part of that weight."], "caution": "The crystal's structure or ground state is in some doubt; see the notes after the results.", "values": {"filled_shells": {"Ti 3d": {"electrons_per_atom": 3.1, "centre_eV": -2.02, "lower_mark_eV": -5.8, "upper_mark_eV": -0.5}, "Nb 4d": {"electrons_per_atom": 4.4, "centre_eV": -2.65, "lower_mark_eV": -6.7, "upper_mark_eV": -0.7}, "P 3p": {"electrons_per_atom": 3.7, "centre_eV": -4.82, "lower_mark_eV": -6.3, "upper_mark_eV": -3.1}}, "states_at_the_fermi_level_per_eV_per_atom": 0.35, "mean_states_per_eV_per_atom_in_ranges_from_the_fermi_level": {"−1.5 to 0 eV": 0.64, "−0.3 to 0 eV": 0.36, "0 to 0.3 eV": 0.36, "0 to 1.5 eV": 0.65}, "shares_at_the_fermi_level_percent": {"Nb 4d": 45, "Ti 3d": 42, "P 3p": 6, "the rest": 7}, "states_at_the_fermi_level_per_eV_per_atom_of_its_element": {"Ti 3d": 0.44, "Nb 4d": 0.47, "P 3p": 0.063}}, "structure": {"cell": {"a": 6.478, "b": 3.464, "c": 8.013}, "sites": [["Ti", "4c", 0.1425, 0.25, 0.0625], ["Nb", "4c", 0.0354, 0.25, 0.6736], ["P", "4c", 0.2594, 0.25, 0.3617]], "relaxed_in": "r²SCAN", "starting_structure": "a guess, made by putting other elements into another crystal's structure, and relaxing or resizing it with learned potentials"}, "ground_state": {"method": "r²SCAN", "program": "our DFT code", "energy_above_hull_meV_per_atom": 0, "magnetic_order": "none"}, "notes_on_the_results": {"notes": ["Within 1.5 eV of the Fermi level the density of states, per eV and atom and averaged over about 0.1 eV, is highest (1.02) at −1.00 eV. It stays above half of that from −2.38 to −0.53 eV, which reaches beyond those 1.5 eV. Within 1.5 eV of the Fermi level it is lowest (0.32) at +0.05 eV.", "The remaining notes are on the crystal's structure and ground state.", "Learned potentials relaxed some other structures of this formula and put them higher, and DFT didn't calculate them, so one may still be lower."]}, "run_times": {"this_property": ["Our DFT code, r²SCAN single point with density of states (12 atoms, 300 k-points, 1,520-point k-mesh for the density of states): 27 s on 16 vCPUs (AMD EPYC)."]}}